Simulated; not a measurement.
{"formula": "La5Co2Te2", "space_group": "Cmcm", "property": "orbital make-up of the electronic states", "method": {"name": "r²SCAN+rVV10, with Löwdin's projections of the states", "program": "our DFT code", "known_error": "In our tests on 61 crystals, our DFT code and VASP agreed within 0.05 eV on a centre and 1 point on a share nine times in ten, but another choice of orbitals often changes a share by 10 to 60% of itself, and typically moves a centre by 0.1 eV, or by 0.3 for an early metal's d and 0.7 for a metal's p."}, "notes": ["Our DFT code projects the states on free atoms' orbitals, made orthogonal by Löwdin's method, and our own script averages over energy, so counts and shares are approximate.", "A shell's centre is the mean energy of the middle 80% of its filled states, over all its element's atoms, and its marks are the means around their 10% and 90% points. Its count includes its share of the bonds, so a formally empty shell has one too.", "Energies are from the Fermi level, and states are counted down to −12 eV, or −17 for La 5d, Te 5s and Te 5p. A shell may have gaps between its marks, so its centre is a mean and needn't be a level. Weight in a distant band can pull a mark far out, and the centre too.", "Densities of states are of both spins, and are converged to about 5%, except beside narrow peaks and in dips. Those at the Fermi level are averaged over about 0.1 eV, so beside a steep edge they take in its tail.", "The rest of the states lies in shells that aren't named, such as most elements' outer s, or in no orbital, as between the atoms. Most metals' empty p shells aren't projected on, so their neighbours' counts and shares take in part of that weight.", "The d shell of La is wide enough to take in part of the neighbours' states, so its weight in the filled states and at the Fermi level can be too high.", "The f shell of La is empty in the free atom, so its count is mixed in from other states, and its weight in the filled states and at the Fermi level depends much on the projection.", "These states are calculated without spin–orbit coupling, which would split Te 5p.", "The remaining notes are on the crystal's structure and ground state.", "r²SCAN+rVV10 can give a metal moments that are too large, or that the real one lacks, and can choose the wrong order."], "values": {"filled_shells": {"La 5d": {"electrons_per_atom": 2.3, "centre_eV": -1.88, "lower_mark_eV": -5.0, "upper_mark_eV": -0.3}, "La 4f": {"electrons_per_atom": 0.2, "centre_eV": -1.6, "lower_mark_eV": -3.8, "upper_mark_eV": -0.3}, "Co 3d": {"electrons_per_atom": 7.8, "centre_eV": -2.28, "lower_mark_eV": -3.7, "upper_mark_eV": -1.0}, "Te 5s": {"electrons_per_atom": 1.6, "centre_eV": -11.96, "lower_mark_eV": -12.2, "upper_mark_eV": -11.3}, "Te 5p": {"electrons_per_atom": 4.4, "centre_eV": -3.74, "lower_mark_eV": -4.6, "upper_mark_eV": -2.4}}, "states_at_the_fermi_level_per_eV_per_atom": 0.61, "mean_states_per_eV_per_atom_in_ranges_from_the_fermi_level": {"−1.5 to 0 eV": 0.8, "−0.3 to 0 eV": 0.58, "0 to 0.3 eV": 0.8, "0 to 1.5 eV": 1.23}, "shares_at_the_fermi_level_percent": {"La 5d": 66, "Co 3d": 14, "La 4f": 6, "Te 5p": 2, "the rest": 11}, "states_at_the_fermi_level_per_eV_per_atom_of_its_element": {"La 5d": 0.72, "La 4f": 0.069, "Co 3d": 0.39, "Te 5s": 0.008, "Te 5p": 0.062}}, "structure": {"cell": {"a": 4.121, "b": 16.168, "c": 15.629}, "sites": [["La", "4c", 0, 0.1026, 0.25], ["La", "8f", 0, 0.2454, 0.6233], ["La", "8f", 0, 0.4591, 0.1206], ["Co", "4c", 0, 0.3286, 0.25], ["Co", "4c", 0, 0.8924, 0.25], ["Te", "8f", 0, 0.1137, 0.0398]], "relaxed_in": "r²SCAN+rVV10", "starting_structure": "a guess, made by putting other elements into another crystal's structure, and relaxing or resizing it with learned potentials"}, "ground_state": {"method": "r²SCAN+rVV10", "program": "our DFT code", "energy_above_hull_meV_per_atom": 54, "magnetic_order": "antiferromagnetic"}, "notes_on_the_results": {"notes": ["Within 1.5 eV of the Fermi level the density of states, per eV and atom and averaged over about 0.1 eV, is highest (1.72) at +0.85 eV. Within 1.5 eV of the Fermi level it is lowest (0.51) at −1.45 eV."]}, "run_times": {"this_property": ["Our DFT code, r²SCAN+rVV10 single point with density of states (36 atoms, 81 k-points, 320-point k-mesh for the density of states, spin-polarised): 11 min on 16 vCPUs (AMD EPYC)."]}}